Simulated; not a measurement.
{"title": "Ordered monolayers of R–Si(OH)₃ (R = butyl) on hydroxylated monoclinic HfO₂(-111), with 2.3 terminal OH and 2.3 bridging OH per nm²", "method": "Plane-wave PAW DFT in VASP 6.6.1, at 0 K with no vibrations. rev-vdW-DF2 relaxed the structures, and r²SCAN+rVV10, optB88-vdW and BEEF-vdW are single points on those. The three vdW-DFs use VASP's recommended PAW datasets at 500 eV, and r²SCAN+rVV10 harder ones at 600 eV. The single points have real-space projectors, a dipole correction and on a metal a finer mesh of k-points than the relaxations. Smearing is Gaussian, of 0.15 eV on a metal and otherwise 0.03, and energies are extrapolated to none. At each density, rigid molecules with extended chains were packed from random starts, the learned potential PET-MAD-S with D3 relaxed and varied the best of those, and DFT relaxed the lowest few. The free molecule is the lowest of up to four conformers, with its chain extended.", "known_errors": "This kind of calculation missed our marks against measured monolayers, each of which was compared at its measured density, or else at the one with the lowest energy per molecule. For 33 layers the change of work function was off by 0.5 to 0.6 eV (69 to 87%, by the functional), mostly too negative, which is about as poor as guessing one value. Only 8 of those were measured from a clean face, and there rev-vdW-DF2 was off by 0.4 eV (56%). The tilts of 22 were off by 23° (109%), mostly too large. The thicknesses of 13 were off by 18%, and the densities of 18 by 19%, both mostly too small. The energies are unchecked. A second, harder search of 55 random layers found a packing over 0.1 eV lower for 3 of them, by up to 0.3 eV (16%). It moved their changes of work function, which depend strongly on the packing, by about 0.14 eV (12%) on average, and by up to 1.6 eV. Finer k-points moved 16 layers' energies by at most 0.02 eV (0.3% on average). The layer is a perfect crystal with at most three molecules in its cell, on a flat face. So small a cell can space the heads unevenly, which overstates a layer's crowding. A real layer has disordered chains, domains and pinholes, and may rebuild the face, as thiolates do on Cu, Ag and Au by binding adatoms. The search started from the stated form of the head, with acidic protons free to move, so another form may be lower. No barrier to forming the layer, or to its falling apart, was calculated. The energies leave out the entropy that a gas loses on binding, and any solvent, so they don't by themselves say which density forms. Its silanols aren't condensed with each other, as a real silane layer's partly are.", "face": {"name": "hydroxylated monoclinic HfO₂(-111), with 2.3 terminal OH and 2.3 bridging OH per nm²", "made": "The slab was cut from the bulk crystal, with 3 trilayers, of which the lowest is held. Water was split on it, at places that were sought with the learned potential PET-MAD and ranked in r²SCAN+rVV10. Its back has the same ending, which is held too. It keeps the lattice constants of r²SCAN+rVV10, and was relaxed again in each layer's own cell.", "caveat": "A terminal OH can lean over to bridge two Hf at almost no change of energy, so an adsorbate can move it. On the like face of ZrO₂ every OH is bridging."}, "molecule": {"formula": "C₄H₁₂O₃Si", "smiles": "O[Si](O)(O)CCCC", "R": "butyl"}, "equation": "O–H* + R–Si(OH)₃ → O–Si(OH)₂R* + H₂O", "notation": "* marks what is on the face, and a negative energy is downhill from the clean face and the gas. A tilt is from the face's normal, and the thickness runs from the clean face's highest atom to each molecule's highest, both other than H, and is averaged over the cell's molecules. The change of work function is that of the vacuum level over the face, against that under the slab. It leaves out band bending.", "layers": [{"molecules_per_nm²": 4.58, "area_per_molecule_Å²": 21.8, "molecules_in_the_cell": 2, "k_points": "3×3", "energy_of_the_equation_per_molecule_eV": {"rev-vdW-DF2": -1.37, "r²SCAN+rVV10": -1.48, "optB88-vdW": -1.58, "BEEF-vdW": -0.84}, "energy_per_area_in_rev-vdW-DF2_eV_per_nm²": -6.3, "change_of_work_function_eV": {"rev-vdW-DF2": -1.01, "r²SCAN+rVV10": -0.98, "optB88-vdW": -1.0, "BEEF-vdW": -0.96}, "tilt_of_each_tail_degrees": [29, 6], "thickness_Å": 6.1, "gauche_bonds_within_the_cell's_tails": 0, "each_molecule's_bonds_to_the_face_Å": ["Si–O 1.64, O–Hf 2.30, O–Hf 2.31", "Si–O 1.65"], "packings_relaxed_with_the_potential": 80, "DFT's_other_packings_above_it_eV_per_molecule": [0.03, 0.05]}, {"molecules_per_nm²": 2.29, "area_per_molecule_Å²": 43.7, "molecules_in_the_cell": 1, "k_points": "3×3", "energy_of_the_equation_per_molecule_eV": {"rev-vdW-DF2": -1.79, "r²SCAN+rVV10": -1.94, "optB88-vdW": -1.98, "BEEF-vdW": -1.41}, "energy_per_area_in_rev-vdW-DF2_eV_per_nm²": -4.1, "change_of_work_function_eV": {"rev-vdW-DF2": -1.3, "r²SCAN+rVV10": -1.28, "optB88-vdW": -1.3, "BEEF-vdW": -1.26}, "tilt_of_each_tail_degrees": [72], "thickness_Å": 3.2, "gauche_bonds_within_the_cell's_tails": 0, "each_molecule's_bonds_to_the_face_Å": ["Si–O 1.64, O–Hf 2.15"], "packings_relaxed_with_the_potential": 62, "doubts": ["Some of these results are doubtful; see the notes after them."], "notes_on_the_results": {"doubts": ["Protons moved as it relaxed. In each cell the molecules have given 1 to the face, where by the equation they give none. The values are of the relaxed structure.", "Protons have made water of 1 of the face's own O in each cell, which stays in the layer.", "One of the face's O has moved by 1.3 Å under the layer, and the values include that change of the face."]}}], "between_the_densities": {"molecules_per_nm²_with_the_lowest_energy_per_molecule": {"rev-vdW-DF2": 2.29, "r²SCAN+rVV10": 2.29, "optB88-vdW": 2.29, "BEEF-vdW": 2.29}, "one_density_is_within_0.05_eV_of_the_lowest_in_every_method": true, "energy_of_each_added_molecule_eV": {"from 2.29 to 4.58 per nm²": {"rev-vdW-DF2": -0.9, "r²SCAN+rVV10": -1.0, "optB88-vdW": -1.2, "BEEF-vdW": -0.3}}, "note": "An added molecule's energy is a small difference between two layers, which magnifies their errors several times."}, "structure_of_one_layer": {"molecules_per_nm²": 4.58, "cell_Å": [[6.265, 3.678, 0.0], [-5.605, 3.678, 0.0], [0.0, 0.0, 42.0]], "atoms_Å": ["O 0.93 4.41 1.55 held", "H 0.15 4.44 1.00 held", "O -4.04 3.06 2.19 held", "H 1.71 6.00 1.79 held", "O 4.99 4.11 2.72 held", "O -1.43 4.20 2.89 held", "Hf -2.37 2.31 3.26 held", "O 1.74 1.99 3.31 held", "Hf 3.76 2.56 3.47 held", "Hf 0.65 3.84 3.48 held", "O 2.65 4.37 3.53 held", "Hf 0.51 0.41 3.79 held", "O 0.21 5.79 4.19 held", "O -0.56 2.25 4.38 held", "O -3.37 3.20 4.73 held", "O 3.70 2.77 5.43", "O 1.01 3.84 5.80", "O 0.20 0.30 5.95", "Hf -0.12 5.67 6.31", "Hf -0.27 2.29 6.57", "O -1.39 4.09 6.60", "Hf -3.35 3.48 6.75", "O -2.24 1.68 6.68", "Hf 2.77 3.79 6.99", "O 1.77 1.79 7.32", "O 1.63 5.63 7.54", "O 4.53 2.97 7.86", "O -0.28 2.57 8.62", "O -3.03 3.50 8.91", "O 2.41 3.68 9.10", "Hf 1.48 1.65 9.42", "O 0.00 5.03 9.83", "Hf 1.97 5.62 9.77", "Hf 4.46 3.24 9.87", "O -5.37 3.75 9.84", "Hf -1.27 3.47 10.16", "O -2.31 1.59 10.47", "O -2.37 5.34 10.43", "O 0.53 2.40 11.18", "O 1.52 5.49 11.95", "Si 0.06 5.49 12.68", "O -0.79 6.83 12.15", "O -0.97 4.19 12.32", "C 0.31 5.51 14.53", "C -0.96 5.49 15.40", "C -0.62 5.39 16.89", "C -1.85 5.40 17.79", "H -1.73 6.86 12.54", "H -1.94 4.31 12.62", "H 0.94 4.63 14.77", "H 0.93 6.39 14.78", "H -1.56 6.40 15.22", "H -1.60 4.64 15.12", "H 0.05 6.23 17.17", "H -0.03 4.47 17.07", "H -1.59 5.32 18.85", "H -2.44 6.32 17.65", "H -2.52 4.55 17.55", "Si 1.14 2.03 12.67", "O 2.03 0.60 12.72", "O 2.33 3.16 13.02", "C -0.11 1.89 14.06", "C 0.48 1.76 15.47", "C -0.62 1.70 16.54", "C -0.10 1.60 17.97", "H 1.59 -0.28 12.54", "H 2.13 4.07 12.63", "H -0.78 2.76 14.04", "H -0.75 1.03 13.83", "H 1.12 0.86 15.55", "H 1.15 2.61 15.69", "H -1.29 0.85 16.32", "H -1.26 2.60 16.44", "H -0.92 1.54 18.70", "H 0.52 0.70 18.10", "H 0.53 2.47 18.23"]}, "run_times": ["rev-vdW-DF2 relaxation of a molecule in VASP, with the learned potential PET-MAD-S choosing the steps, 2 runs (20 atoms): 282 to 337 s each on 32 vCPUs (AMD EPYC).", "single points of a molecule in VASP, in rev-vdW-DF2, optB88-vdW, BEEF-vdW (20 atoms): 287 s on 32 vCPUs (AMD EPYC).", "single points of a molecule in VASP, in r²SCAN+rVV10 (20 atoms): 212 s on 32 vCPUs (Intel Xeon).", "rev-vdW-DF2 relaxation of a molecule in VASP, with the learned potential PET-MAD-S choosing the steps (3 atoms): 206 s on 8 vCPUs (AMD EPYC).", "single points of a molecule in VASP, in rev-vdW-DF2, optB88-vdW, BEEF-vdW (3 atoms): 410 s on 8 vCPUs (AMD EPYC).", "single points of a molecule in VASP, in r²SCAN+rVV10 (3 atoms): 295 s on 8 vCPUs (AMD EPYC).", "search over packings with the learned potential PET-MAD-S and D3 (76 atoms): 481 s on 32 vCPUs (Intel Xeon).", "rev-vdW-DF2 relaxation in VASP, with the learned potential PET-MAD-S choosing the steps, 4 runs (59 to 76 atoms): 337 to 742 s each on 32 vCPUs (AMD EPYC).", "rev-vdW-DF2 relaxation in VASP, with the learned potential PET-MAD-S choosing the steps, 3 runs (42 atoms): 573 to 1,072 s each on 16 vCPUs (AMD EPYC).", "single points in VASP, in rev-vdW-DF2, optB88-vdW, BEEF-vdW, 2 runs (59 to 76 atoms): 603 to 859 s each on 32 vCPUs (AMD EPYC).", "single points in VASP, in r²SCAN+rVV10, 3 runs (42 to 76 atoms): 518 to 813 s each on 32 vCPUs (AMD EPYC).", "single points in VASP, in rev-vdW-DF2, with spin, 2 runs (59 to 76 atoms): 437 to 461 s each on 32 vCPUs (AMD EPYC).", "single points in VASP, in rev-vdW-DF2, optB88-vdW, BEEF-vdW (42 atoms): 695 s on 16 vCPUs (AMD EPYC).", "search over packings with the learned potential PET-MAD-S and D3 (59 atoms): 511 s on 16 vCPUs (AMD EPYC)."]}